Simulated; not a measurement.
{"formula": "Na2LiBe2H7", "space_group": "P-42_1m", "property": "effective masses", "method": {"name": "r²SCAN without spin–orbit coupling or phonons, as the bare bands' conductivity masses, averaged over each edge's carriers at 300 K", "program": "The DFT code and BoltzTraP2 26.3.1", "known_error": "In our tests against HSE06 with spin–orbit coupling, r²SCAN's mean masses were 8% off for the electrons of 12 semiconductors and 13% off for the holes of nine, which were mostly too light."}, "notes": ["A carrier's mass is the harmonic mean over directions.", "The distance to the next band is the least at one k-point, among the states within 0.1 eV of the edge.", "Coordinates of k are in the reciprocal axes of the conventional cell.", "The remaining notes are on the crystal's structure and ground state.", "The gap in r²SCAN is typically 20 to 30% too narrow, by our tests."], "values": {"electron_mass_mₑ": 1.5, "electron_masses_by_direction_mₑ": {"in the ab plane": 1.7, "along c": 1.1}, "electron_density_of_states_mass_mₑ": 2.3, "effective_density_of_conduction_states_at_300_K_per_cm3": 8.9e+19, "conduction_bottom_at": "Z", "distance_to_the_next_conduction_band_eV": 0.0, "hole_mass_mₑ": 2.2, "hole_masses_by_direction_mₑ": {"in the ab plane": 7.9, "along c": 0.9}, "hole_density_of_states_mass_mₑ": 6.4, "effective_density_of_valence_states_at_300_K_per_cm3": 4.1e+20, "valence_top_at": "near k = (0.23, 0, 0)", "distance_to_the_next_valence_band_eV": 0.0}, "structure": {"cell": {"a": 7.209, "c": 4.667}, "sites": [["Na", "4e", 0.1648, 0.6648, 0.4885], ["Li", "2a", 0, 0, 0], ["Be", "4e", 0.3661, 0.8661, 0.0675], ["H", "2c", 0, 0.5, 0.8229], ["H", "4e", 0.3578, 0.8578, 0.7649], ["H", "8f", 0.0742, 0.1999, 0.7898]], "relaxed_in": "r²SCAN", "starting_structure": "a guess, made by putting other elements into another crystal's structure, and relaxing or resizing it with learned potentials"}, "ground_state": {"method": "r²SCAN", "program": "dft", "energy_above_hull_meV_per_atom": 0, "magnetic_order": "none"}, "run_times": {"this_property": ["r²SCAN single point with band energies, 2 runs (24 atoms, 48 k-points): 10 s (bands at 33 k-points) and 10 s (bands at 1 k-point) on 4 vCPUs.", "r²SCAN single point with band energies, 5 runs (24 atoms, 48 k-points): from 6 s (bands at 47 k-points) to 12 s (bands at 245 k-points) on 16 vCPUs, summing to 48 s.", "BoltzTraP2, band interpolation and Boltzmann transport (24 atoms, 6 bands, 453 irreducible k-points): 13 s on 4 vCPUs (AMD EPYC).", "Together these used 15 vCPU-minutes."]}}